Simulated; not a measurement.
{"property": "nucleation of a metal on a surface: a small cluster, flat against heaped", "metal": "Au", "atoms": 6, "substrate": "θ-TaN(0001), with a full layer of NH in the places of the next N", "series": ["Au clusters on θ-TaN(0001), with a full layer of NH in the places of the next N, by the number of atoms", "Clusters of 6 atoms on θ-TaN(0001), with a full layer of NH in the places of the next N, by the metal", "Clusters of 6 Au atoms, by the substrate"], "slab": "The slab was cut from the bulk crystal, with 7 atomic layers, and Ta outermost on both sides before its top was covered. The lowest 3 are held at the bulk's places. Its cell has 108 atoms. θ-TaN has the structure of WC, and isn't the usual hexagonal phase, ε. Barrier films are mostly cubic or amorphous. The full, ordered layer is an idealised ending.", "method": "Plane-wave PAW DFT, with a dipole correction, a 3×3 k-mesh and 0.15 eV of Gaussian smearing, from which the energies are extrapolated to none. PBEsol (cutoff 510 eV) chose the structures. r²SCAN+rVV10 (510 eV) and RPBE (510 eV) relaxed those again wherever they give a value, with no wider search. All are on r²SCAN+rVV10's lattice. In the DFT code each final energy had a search for lower electronic states with collinear spins, which doesn't try every magnetic order. There is no spin–orbit, zero-point or thermal term, and no vibrations were calculated. The free atom is in each method's lowest state, which needn't be the real atom's.", "search": "The learned potentials PET-MAD-S v1.6.0 and PET-OMat-S v1.0.0 (with D3) and a third one relaxed 490 random, grown and altered starts, and any that split or came within 4.3 Å of its periodic image was dropped. PBEsol at 450 eV on a 2×2 k-mesh shifted off Γ began to relax 22 of their low structures, and went on with 8, of which 4 had the full settings. A potential also chose some of the relaxations' steps, but every structure here ends on DFT's own forces (at most 0.06 eV/Å, or 0.08 in the other relaxed methods). In r²SCAN+rVV10 the lone adatom is a lower one, at another site or spin than the one that is printed, from a separate search for its diffusion in the same cell. The clusters had no such search, so that is left out of the agreement on the binding's sign.", "definitions": "A cluster is heaped if an atom sits on top of others, or stands over 1.2 Å above one and clearly further from the slab, so an upright one counts. Any other is called flat, and can be tilted, puckered or even three-dimensional. Either may be a saddle. One under which a bond of the slab has parted counts apart, as reacted. Reactions, alloying and defects weren't searched for. But for their difference, the energies are of the lower of flat and heaped, and a positive binding is a gain.", "known_errors": "This method missed our own marks against measurements. In r²SCAN+rVV10, dimers' binding on metals had a median error of 47% (0.09 eV; always guessing the measured median gives 34%), too strong in 6 of 14, with the right sign in 10 of 11 changes over 0.1 eV. Lone atoms' binding, nearly all on metals, had a median error of 26% (0.53 eV; always guessing the measured median gives 15%), too strong in 21 of 26, with the right sign in 48 of 62 changes over 0.1 eV. Whether the flat cluster of six is the lower gave the observed wetting in 50 of 59 pairs, and wrongly said 'wets' in 9 and 'does not wet' in 0, while guessing that metals alone are wetted gets 50. No nitride, silica or passivated face was among these. A search of twice the effort from another seed, on 25 random pairs of this sort, ended over 0.1 eV lower for 8 of 129 structures and as much higher for 1 (by at most 1.2 eV, or 11% of that one's binding against free atoms). It found 6 forms that the first hadn't, and missed 3. With a denser mesh (and a metal one layer thicker) or a wider sheet, the binding per atom of 12 clusters of four against free atoms moved by at most 0.09 eV (2%). Heaped less flat moved by at most 0.11 eV (10% of its mean size), but for one case whose new search missed the lowest heap, by 2.0 eV.", "doubts": ["Some of these results are doubtful; see the notes after them."], "energies_eV": {"heaped less flat, for the whole cluster (positive if flat is lower)": {"PBEsol": 0.03, "r²SCAN+rVV10": 0.03, "RPBE": 0.16}, "binding per atom, against lone adatoms": {"PBEsol": 1.04, "r²SCAN+rVV10": 1.11, "RPBE": 0.95}, "binding of the last atom, against a lone adatom": {"PBEsol": 1.61, "r²SCAN+rVV10": 1.73, "RPBE": 1.63}, "energy per atom over the bulk metal": {"PBEsol": 1.33, "r²SCAN+rVV10": 1.34, "RPBE": 0.74}, "binding per atom, against free atoms": {"PBEsol": 2.4, "r²SCAN+rVV10": 2.48, "RPBE": 1.72}, "binding against two clusters, of 4 and 2 atoms": {"PBEsol": 1.68, "r²SCAN+rVV10": 1.85, "RPBE": 1.78}, "binding against two clusters, of 3 and 3 atoms": {"PBEsol": 1.7, "r²SCAN+rVV10": 1.78, "RPBE": 1.41}}, "agreement_on_the_sign": {"heaped less flat, for the whole cluster (positive if flat is lower)": "too close to tell, as a value is within 0.05 eV of zero", "binding per atom, against lone adatoms": "all 2 methods agree"}, "structures_in_PBEsol": {"surface_cell_ang": [[10.15, 0.0], [-5.07, 8.79]], "flat": {"shape": "planar", "raised_atoms": 0, "distances_between_neighbours_ang": [2.62, 2.62, 2.62, 2.62, 2.62, 2.62, 2.72, 2.73, 2.73], "each_atom's_nearest_in_the_slab_ang": ["H 2.36", "H 2.39", "H 2.65, H 2.68, H 2.73", "H 2.40", "H 2.56, H 2.67, H 2.80", "H 2.57, H 2.73, H 2.74"], "heights_over_the_clean_slab's_highest_atom_but_H_ang": [3.23, 3.22, 3.14, 3.22, 3.12, 3.12], "largest_move_of_a_slab_atom_but_H_ang": 0.02, "bader_charge_e": -0.42, "atoms'_Hirshfeld_moments_muB": [0.0, 0.0, 0.0, 0.0, 0.0, 0.0], "moment_of_the_cell_muB": 0.0, "work_function_eV": 4.65, "binding_within_the_cluster_lifted_off_and_frozen_eV": 13.29, "binding_of_that_frozen_cluster_to_the_slab_eV": 1.11, "distance_to_its_periodic_image_ang": 4.9, "atoms_from_its_middle_ang": ["Au -1.35 -0.81 0.06", "Au 1.37 -0.76 0.04", "Au 0.04 -3.02 -0.04", "Au -0.02 1.57 0.04", "Au -2.64 1.47 -0.05", "Au 2.60 1.55 -0.05"], "nearest_slab_atoms_ang": ["H -1.63 -0.06 -2.17", "H 0.87 -1.52 -2.17", "H 0.89 1.38 -2.17", "H -4.12 1.40 -2.15", "H 3.39 2.80 -2.15", "H 0.85 -4.41 -2.15", "H -1.65 2.79 -2.16", "H -1.59 -2.96 -2.16", "H 3.36 -0.03 -2.16", "N -1.65 -0.07 -3.20", "N 0.89 -1.53 -3.20", "N 0.89 1.39 -3.20"]}, "heaped": {"shape": "three-dimensional", "raised_atoms": 5, "distances_between_neighbours_ang": [2.59, 2.59, 2.61, 2.62, 2.62, 2.64, 2.71, 2.74, 2.75], "each_atom's_nearest_in_the_slab_ang": ["N 2.23, H 2.23, H 2.38, H 2.40", "H 2.62", "H 2.68, H 2.74, H 2.90", "H 2.53", "H 2.42", "H 2.45"], "heights_over_the_clean_slab's_highest_atom_but_H_ang": [1.92, 3.42, 3.17, 3.46, 3.23, 3.4], "largest_move_of_a_slab_atom_but_H_ang": 0.14, "bader_charge_e": -0.3, "atoms'_Hirshfeld_moments_muB": [0.0, 0.0, 0.0, 0.0, 0.0, 0.0], "moment_of_the_cell_muB": 0.0, "work_function_eV": 4.69, "binding_within_the_cluster_lifted_off_and_frozen_eV": 13.13, "binding_of_that_frozen_cluster_to_the_slab_eV": 1.23, "distance_to_its_periodic_image_ang": 5.0, "atoms_from_its_middle_ang": ["Au -2.25 -1.48 -1.18", "Au 2.64 -1.36 0.32", "Au 0.03 -1.61 0.07", "Au -0.22 2.95 0.36", "Au -1.46 0.65 0.13", "Au 1.27 0.84 0.30"], "nearest_slab_atoms_ang": ["N -3.56 -1.56 -2.99", "H -4.24 -1.61 -2.20", "H -0.76 0.12 -2.12", "H -0.76 -3.13 -2.07", "H 1.58 1.33 -2.08", "H -0.90 2.80 -2.08", "H 1.62 -1.53 -2.09", "N -0.88 -0.04 -3.13", "N -0.90 -3.07 -3.09", "H -3.41 1.35 -2.08", "H 4.05 -0.09 -2.07", "Ta -1.79 -1.57 -4.28", "H 4.08 -3.07 -2.07", "H 1.58 4.25 -2.07"]}}, "lone_adatom": {"binding_against_the_free_atom_eV": {"PBEsol": 1.36, "r²SCAN+rVV10": 1.36, "RPBE": 0.77}, "in_PBEsol": {"each_atom's_nearest_in_the_slab_ang": ["H 2.21, H 2.21, H 2.22"], "heights_over_the_clean_slab's_highest_atom_but_H_ang": [2.7], "largest_move_of_a_slab_atom_but_H_ang": 0.03, "bader_charge_e": -0.5, "atoms'_Hirshfeld_moments_muB": [0.0], "moment_of_the_cell_muB": 0.0, "work_function_eV": 4.64}}, "free_atom's_unpaired_electrons": {"PBEsol": 1.0, "r²SCAN+rVV10": 1.0, "RPBE": 1.0}, "bulk_metal_cohesive_energy_eV": {"PBEsol": 3.73, "r²SCAN+rVV10": 3.82, "RPBE": 2.46}, "clean_slab_in_PBEsol": {"work_function_eV": 2.85}, "other_runs": "Those of the lone adatom, the clean slab and the other references are in this pair's record of two atoms, and each smaller cluster's in its own.", "notes_on_the_results": {"doubts": ["The lone adatom is only metastable. A separate search found one that stretches or opens a bond of the surface, and is more strongly bound by 0.68 eV in r²SCAN+rVV10 (33% of its binding) and 0.29 eV in RPBE (27% of its binding).", "With 4, 5 and 6 Au a learned potential gave a lower structure that came too near its periodic image, such as an endless chain, so a larger cell may hold a lower and longer shape.", "The program questioned the state or energy of the flat cluster of 5 in r²SCAN+rVV10 (lower_energy_magnetic_state, unconfirmed_state), the flat cluster of 5 in RPBE (unconfirmed_nonmagnetic_state), the flat cluster in r²SCAN+rVV10 (lower_energy_magnetic_state) and the clean slab in r²SCAN+rVV10 (lower_energy_magnetic_state).", "The clean slab is magnetic in r²SCAN+rVV10, which may be an artefact, and the energies there include whatever of that magnetism the metal quenches."]}, "run_times": ["relaxations with a learned potential, and not DFT, 5 runs (114 atoms): 1 to 31 s each on one shared H100.", "search for a cluster's structures on the learned potential PET-MAD-S v1.6.0 (114 atoms): 645 s on 8 vCPUs (AMD EPYC).", "search for a cluster's structures on the learned potential PET-OMat-S v1.0.0 (114 atoms): 446 s on 8 vCPUs (AMD EPYC).", "PBEsol points of a first look at a cluster, in the DFT code, 9 runs (114 atoms): 85 to 545 s each on 8 vCPUs (AMD EPYC, Intel Xeon).", "PBEsol points of a first look at a cluster (first steps chosen on PET-OMat-S v1.0.0, corrected to them), in the DFT code, 5 runs (114 atoms): 93 to 214 s each on 8 vCPUs (AMD EPYC).", "PBEsol points of a first look at a cluster (first steps chosen on PET-MAD-S v1.6.0, corrected to them), in the DFT code, 8 runs (114 atoms): 113 to 271 s each on 8 vCPUs (AMD EPYC, AMD EPYC 9755, Intel Xeon).", "PBEsol points that relax a cluster (first steps chosen on PET-OMat-S v1.0.0, corrected to them), in the DFT code (114 atoms): 378 s on 8 vCPUs (AMD EPYC 9755).", "PBEsol points that relax a cluster, with the search for lower states (first steps chosen on PET-MAD-S v1.6.0, corrected to them), in the DFT code (114 atoms): 483 s on 32 vCPUs (AMD EPYC).", "PBEsol points that relax a cluster, with the search for lower states, in the DFT code, 3 runs (114 atoms): 569 to 1,507 s each on 32 vCPUs (AMD EPYC 9755, Intel Xeon).", "r²SCAN+rVV10 points that relax a cluster, with the search for lower states (first steps chosen on PET-MAD-S v1.6.0, corrected to them), in the DFT code (114 atoms): 3,053 s on 32 vCPUs (AMD EPYC).", "RPBE points that relax a cluster, with the search for lower states (first steps chosen on PET-MAD-S v1.6.0, corrected to them), in the DFT code (114 atoms): 1,301 s on 32 vCPUs (Intel Xeon).", "PBEsol single points of a cluster lifted off its slab, with the search for lower states, in the DFT code, 2 runs (6 atoms): 28 to 35 s each on 8 vCPUs (AMD EPYC 9755).", "r²SCAN+rVV10 points that relax a cluster, with the search for lower states, in the DFT code (114 atoms): 4,359 s on 32 vCPUs (Intel Xeon).", "RPBE points that relax a cluster, with the search for lower states, in the DFT code (114 atoms): 3,617 s on 32 vCPUs (AMD EPYC 9755)."]}